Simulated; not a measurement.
{"material": "P-3m1 CaZn₂As₂(0001) on P6₃mc InN(0001)A", "family": "junctions of semiconductors and insulators", "design": {"substrate": "InN", "film": "CaZn2As2", "fit": 1}, "method": "One abrupt interface between two stoichiometric slabs in vacuum, at 0 K, with the film strained to the substrate. Indices are on the axes of each space group's standard setting. Each crystal was relaxed beforehand in r²SCAN+rVV10 in VASP. The learned potential PET-MAD ranked its faces and endings, and with D3 chose the arrangement, and but for magnetic metals and some other magnets set the film's thinning and inner displacements and each slab's far face, which DFT holds as they are. r²SCAN+rVV10 in our DFT code (PAW, 480 eV, dipole correction) relaxed up to 6 Å on each side of the interface, and the same atoms of each slab alone, for up to three pairs of endings. The values are those of the pair with the highest work of separation less the cost of its two cuts, which is the potential's less what the bare slabs gain in DFT. Band edges are those of the unstrained bulk crystals in HSE06, plus any spin–orbit shift, lined up by the atoms' potentials in each slab's middle, and followed to the interface along any field there. The spin–orbit shifts of InN are HSE06's own, on that build. They're how far the whole zone's edges move, against the mean potential, when the coupling is turned on. The spin–orbit shifts of CaZn₂As₂ are from r²SCAN in VASP. A bare slab's levels follow its field only until a band edge reaches the Fermi level, but the dipole follows it all the way, as the joined cell's levels do.", "check_against_measurements": {"summary": "The valence offsets were compared with published measurements on 103 pairs, whatever face was measured, and the conduction offsets on 40, many of them derived from measured gaps. They were 0.91 and 0.93 eV off (root mean square). Half of the valence offsets were within 0.38 eV, but 19 missed by over 1 eV, and the worst by 3.9 eV. Sorted afterwards, those with a face that is said to be made neutral by a partly filled plane, or with a warning of a field, did no better than predicting no change, and those with a gap of over 6 eV were about 1.2 eV off. The work and the dipole are unchecked. About a fifth of the library was added after this comparison: most of its magnets, ordered alloys and semimetals, every crystal of over 24 atoms, and those with Pr, Nd or a noble gas.", "properties": {"valence offset": {"bar": "missed, with a mean error in a change of 0.92 eV, against a bar of 0.35 and 1.76 for predicting no change", "least_change_taken_as_resolved": "0.95 eV"}, "conduction offset": {"bar": "missed, with a mean error in a change of 0.70 eV, against a bar of 0.35 and 1.42 for predicting no change", "least_change_taken_as_resolved": "0.95 eV"}}}, "warnings": ["Nothing tests how far the two crystals would react in time, or whether this interface could be grown. Other faces, endings or oxygen contents can give very different values."], "caution": "Some of these results are doubtful; see the notes after them.", "substrate": {"formula": "InN", "space_group": "P6_3mc", "lattice_lengths_A": [3.54, 3.54, 5.723], "face": "(0001)A", "cells_in_the_ending": 4, "outer_planes_before_relaxing": "In₃, N₄ at 0.7 Å, In₄ at 2.9 Å", "on_the_relaxed_bare_face": "each element's outermost atom lies at a depth of 0.0 Å for In and 0.3 Å for N", "hse06_gap_eV": 0.68, "r2scan_rvv10_gap_without_spin_orbit_coupling_eV": 0.04, "spin_orbit_coupling_included": true, "bare_ionisation_energy_eV": null, "bare_electron_affinity_eV": null}, "film": {"formula": "CaZn2As2", "space_group": "P-3m1", "lattice_lengths_A": [4.134, 4.134, 6.963], "face": "(0001)", "cells_in_the_ending": 1, "outer_planes_before_relaxing": "Zn, As at 0.8 Å, Ca at 2.6 Å", "on_the_relaxed_bare_face": "each element's outermost atom lies at a depth of 0.0 Å for Zn, 0.4 Å for As and 2.3 Å for Ca", "note": "The lattice lengths are the unstrained crystal's, and the bare levels the strained film's.", "hse06_gap_eV": 1.21, "r2scan_rvv10_gap_without_spin_orbit_coupling_eV": 0.89, "spin_orbit_coupling_included": true, "bare_ionisation_energy_eV": 4.52, "bare_electron_affinity_eV": 3.31}, "fit": "3 cells of CaZn₂As₂(0001) on 4 of InN(0001)A, with [01-10] along [11-20], in 43.4 Å² and 124 atoms; the film is strained by −1.1% and −1.1% in the plane and +0.7% along its normal", "values": {"valence_offset_eV": 1.06, "conduction_offset_eV": 1.59, "work_of_separation_J_per_m2": 2.02, "shortest_distance_across_A": 2.02, "interface_dipole_eV": 0.58, "alignment": "a broken gap (type III), with the lower conduction edge in InN and the higher valence edge in CaZn₂As₂"}, "standard_errors": {"valence_offset_eV": 0.2, "conduction_offset_eV": 0.2, "interface_dipole_eV": 0.2}, "definitions": {"valence_offset_eV": "The film's valence edge less the substrate's.", "conduction_offset_eV": "The film's conduction edge less the substrate's.", "work_of_separation_J_per_m2": "The energy to part the interface into two relaxed slabs, with the film still strained.", "shortest_distance_across_A": "The shortest distance between an atom of the substrate and one of the film.", "interface_dipole_eV": "How far joining raises the film's levels against the substrate's, from where a common vacuum level puts them.", "standard_errors": "Rough allowances for tied endings, a field in a slab, charge in r²SCAN's bands or a semimetal's gap on the k-mesh. They aren't statistical, and leave out the method's own error."}, "search": ["the learned potential PET-MAD, with D3's dispersion, relaxed 32 placings of 2 pairs of endings, and has a work of separation of 2.00 J/m² for this one", "InN(0001)A is made neutral by a partly filled outer plane, and ends, before relaxing and in 4 cells of its face, in In₃, N₄ at 0.7 Å, In₄ at 2.9 Å", "CaZn₂As₂ ends, before relaxing and in one cell of its face, in Zn, As at 0.8 Å, Ca at 2.6 Å"], "other_endings": ["in the same DFT with InN ending in N, In₄ at 2.2 Å, N₄ at 2.9 Å, which ranks 0.67 J/m² behind: valence offset +1.26 eV, conduction offset +1.79 eV, dipole −0.52 eV and work of separation 1.05 J/m², with As–N nearest across (its joined cell's furthest atom, of As, moved 0.41 Å; less sure, for a field in a slab, charge in r²SCAN's own bands, states deep in a bare slab's gap and a rearranged bare slab)"], "bonding": "shortest distance across 2.02 Å (Zn–N, the film's atom first); contacts within 1.17 times their covalent radii and 0.7 Å of both atoms' shortest: Zn–N 6.9 per nm² at 2.02 Å, As–In 6.9 per nm² at 2.82 Å", "structure": {"cell_A": [[7.081, 0.0, 0.0], [-3.54, 6.132, 0.0], [0.0, 0.0, 64.0]], "symbols": "In N N N N In In In In N N N N In In In In N N N N In In In In N N N N In In In In N N N N In In In In N N N N In In In In N N N N In In In In N N N N In In In Zn As Ca As Zn Zn As Ca As Zn Zn As Ca As Zn Zn As Ca As Zn Zn As Ca As Zn Zn As Ca As Zn Zn As Ca As Zn Zn As Ca As Zn Zn As Ca As Zn Zn As Ca As Zn Zn As Ca As Zn Zn As Ca As Zn", "substrate_atoms": 64, "positions_from_the_learned_potential_A": [[5.3, 1.02, 6.68], [5.31, 1.02, 8.87], [3.54, 4.08, 9.09], [1.77, 1.02, 9.09], [-0.0, 4.08, 9.08], [1.77, 5.09, 9.55], [3.53, 2.05, 9.55], [-1.77, 5.11, 9.49], [0.01, 2.05, 9.55], [1.77, 5.12, 11.75], [3.55, 2.04, 11.75], [-1.77, 5.11, 11.73], [-0.01, 2.04, 11.75], [5.31, 1.02, 12.4], [3.54, 4.09, 12.37], [1.77, 1.02, 12.37], [-0.0, 4.09, 12.37], [5.31, 1.02, 14.56], [3.54, 4.09, 14.56], [1.77, 1.02, 14.56], [-0.0, 4.09, 14.56], [1.77, 5.11, 15.25], [3.54, 2.04, 15.25], [-1.77, 5.11, 15.25], [-0.0, 2.04, 15.25], [1.77, 5.11, 17.42], [3.54, 2.04, 17.42], [-1.77, 5.11, 17.42], [-0.0, 2.04, 17.42], [5.31, 1.02, 18.11], [3.54, 4.09, 18.11], [1.77, 1.02, 18.11], [-0.0, 4.09, 18.11], [5.31, 1.02, 20.28], [3.54, 4.09, 20.28], [1.77, 1.02, 20.28], [-0.0, 4.09, 20.28], [1.77, 5.11, 20.97], [3.54, 2.04, 20.97], [-1.77, 5.11, 20.97], [-0.0, 2.04, 20.97], [1.77, 5.11, 23.14], [3.54, 2.04, 23.14], [-1.77, 5.11, 23.14], [-0.0, 2.04, 23.14], [5.31, 1.02, 23.84], [3.54, 4.09, 23.84], [1.77, 1.02, 23.84], [-0.0, 4.09, 23.84], [5.31, 1.02, 25.99], [3.56, 4.06, 26.0], [1.74, 1.02, 26.0], [0.02, 4.12, 26.0], [1.81, 5.11, 26.68], [3.52, 2.01, 26.68], [-1.77, 5.11, 26.68], [-0.02, 2.08, 26.68], [1.88, 5.18, 28.85], [3.54, 1.92, 28.85], [-1.77, 5.11, 28.88], [-0.11, 2.11, 28.85], [3.58, 3.98, 29.48], [1.65, 1.05, 29.48], [0.08, 4.18, 29.48], [4.12, 3.07, 57.32], [5.3, 1.03, 56.93], [-0.59, 3.08, 54.98], [4.13, 3.07, 53.17], [5.31, 1.03, 52.39], [4.12, 3.07, 50.57], [5.31, 1.03, 49.79], [-0.6, 3.07, 47.97], [4.13, 3.07, 46.16], [5.31, 1.03, 45.37], [4.12, 3.07, 43.56], [5.31, 1.03, 42.78], [-0.6, 3.07, 40.96], [4.13, 3.07, 39.14], [5.31, 1.03, 38.36], [4.12, 3.07, 36.55], [5.3, 1.03, 35.8], [-0.65, 3.01, 33.95], [4.14, 3.05, 32.08], [5.31, 1.02, 29.23], [0.58, 5.12, 57.32], [1.76, 3.07, 56.93], [2.95, 5.12, 54.98], [0.59, 5.11, 53.17], [1.77, 3.07, 52.39], [0.58, 5.12, 50.57], [1.76, 3.07, 49.79], [2.95, 5.12, 47.97], [0.59, 5.12, 46.16], [1.77, 3.07, 45.37], [0.58, 5.12, 43.56], [1.76, 3.07, 42.78], [2.95, 5.12, 40.96], [0.59, 5.12, 39.14], [1.77, 3.07, 38.36], [0.58, 5.12, 36.55], [1.76, 3.07, 35.77], [2.92, 5.19, 33.95], [0.59, 5.14, 32.08], [1.76, 3.07, 32.06], [0.58, 1.03, 57.32], [-1.78, 5.11, 56.93], [2.95, 1.03, 54.98], [0.59, 1.03, 53.17], [-1.77, 5.11, 52.39], [0.58, 1.03, 50.57], [-1.78, 5.12, 49.79], [2.95, 1.03, 47.97], [0.59, 1.03, 46.16], [-1.77, 5.11, 45.37], [0.58, 1.03, 43.56], [-1.78, 5.12, 42.78], [2.95, 1.03, 40.96], [0.59, 1.03, 39.14], [-1.77, 5.11, 38.36], [0.58, 1.03, 36.55], [-1.78, 5.12, 35.78], [3.02, 1.02, 33.95], [0.56, 1.03, 32.08], [-1.78, 5.12, 31.99]], "relaxed_positions_A": [[5.3, 1.02, 6.68], [5.31, 1.02, 8.87], [3.54, 4.08, 9.09], [1.77, 1.02, 9.09], [-0.0, 4.08, 9.08], [1.77, 5.09, 9.55], [3.53, 2.05, 9.55], [-1.77, 5.11, 9.49], [0.01, 2.05, 9.55], [1.77, 5.12, 11.75], [3.55, 2.04, 11.75], [-1.77, 5.11, 11.73], [-0.01, 2.04, 11.75], [5.31, 1.02, 12.4], [3.54, 4.09, 12.37], [1.77, 1.02, 12.37], [-0.0, 4.09, 12.37], [5.31, 1.02, 14.56], [3.54, 4.09, 14.56], [1.77, 1.02, 14.56], [0.0, 4.09, 14.56], [1.77, 5.11, 15.25], [3.54, 2.04, 15.25], [-1.77, 5.11, 15.25], [0.0, 2.04, 15.25], [1.77, 5.11, 17.42], [3.54, 2.04, 17.42], [-1.77, 5.11, 17.42], [0.0, 2.04, 17.42], [5.31, 1.02, 18.11], [3.54, 4.09, 18.11], [1.77, 1.02, 18.11], [0.0, 4.09, 18.11], [5.31, 1.02, 20.28], [3.54, 4.09, 20.28], [1.77, 1.02, 20.28], [0.0, 4.09, 20.28], [1.77, 5.11, 20.97], [3.54, 2.04, 20.97], [-1.77, 5.11, 20.97], [0.0, 2.04, 20.97], [1.77, 5.11, 23.14], [3.54, 2.04, 23.14], [-1.77, 5.11, 23.14], [0.0, 2.04, 23.14], [5.31, 1.02, 23.84], [3.54, 4.09, 23.84], [1.77, 1.02, 23.84], [0.0, 4.09, 23.84], [5.31, 1.02, 26.0], [3.56, 4.06, 26.01], [1.73, 1.02, 26.01], [0.02, 4.12, 26.01], [1.81, 5.11, 26.68], [3.52, 2.01, 26.68], [-1.77, 5.11, 26.68], [-0.02, 2.08, 26.68], [1.88, 5.17, 28.86], [3.53, 1.92, 28.86], [-1.77, 5.11, 28.89], [-0.11, 2.11, 28.86], [3.58, 3.98, 29.49], [1.66, 1.05, 29.49], [0.07, 4.18, 29.49], [4.12, 3.07, 57.35], [5.3, 1.02, 56.96], [-0.59, 3.07, 55.01], [4.13, 3.07, 53.19], [5.31, 1.02, 52.41], [4.12, 3.07, 50.6], [5.3, 1.02, 49.82], [-0.6, 3.07, 48.0], [4.12, 3.07, 46.18], [5.31, 1.02, 45.4], [4.12, 3.07, 43.59], [5.3, 1.02, 42.81], [-0.6, 3.07, 40.99], [4.12, 3.07, 39.17], [5.31, 1.02, 38.39], [4.12, 3.07, 36.58], [5.3, 1.03, 35.81], [-0.64, 3.02, 33.98], [4.15, 3.03, 32.08], [5.31, 1.02, 29.21], [0.58, 5.11, 57.35], [1.76, 3.07, 56.96], [2.95, 5.11, 55.01], [0.58, 5.11, 53.19], [1.76, 3.06, 52.41], [0.58, 5.11, 50.6], [1.76, 3.07, 49.82], [2.94, 5.11, 48.0], [0.58, 5.11, 46.18], [1.76, 3.06, 45.4], [0.58, 5.11, 43.59], [1.76, 3.07, 42.81], [2.94, 5.11, 40.99], [0.58, 5.11, 39.17], [1.76, 3.06, 38.39], [0.58, 5.11, 36.58], [1.76, 3.07, 35.79], [2.92, 5.17, 33.98], [0.6, 5.15, 32.08], [1.77, 3.07, 32.05], [0.58, 1.02, 57.35], [-1.78, 5.11, 56.96], [2.95, 1.03, 55.01], [0.58, 1.02, 53.19], [-1.78, 5.11, 52.41], [0.58, 1.02, 50.6], [-1.78, 5.11, 49.82], [2.94, 1.02, 48.0], [0.58, 1.02, 46.18], [-1.78, 5.11, 45.4], [0.58, 1.02, 43.59], [-1.78, 5.11, 42.81], [2.94, 1.02, 40.99], [0.58, 1.02, 39.17], [-1.78, 5.11, 38.39], [0.58, 1.02, 36.58], [-1.78, 5.11, 35.8], [3.01, 1.02, 33.98], [0.54, 1.03, 32.08], [-1.78, 5.12, 31.99]], "largest_force_eV_per_A": 0.031}, "notes_on_the_results": {"warnings": ["The slab of InN carries a field, by which its levels are put 0.52 eV lower at the interface than in its middle. The values are less sure for that.", "Alone, the slab of InN has states deep in its gap, as a face that isn't fully reconstructed does. Its bare levels, the dipole and the work may therefore be far from a real surface's, and so may the line-up where the crystals hardly bond.", "r²SCAN all but closes InN's gap, so its edges are less sure.", "In r²SCAN's narrower gaps the two crystals' bands overlap, so charge that passes between them may make the offsets too small.", "The joined cell has rearranged, moving an atom of Zn in CaZn₂As₂ by 2.2 Å, and another search could end elsewhere.", "The crystals have begun to react or mix, and the values include that. These atoms have lost at least half of their shortest bonds to their own crystal, and are bonded to the other: 1 Zn of CaZn₂As₂ (from As to N).", "The comparison with measurements had no search of the whole zone, and took every spin–orbit shift from r²SCAN, so it doesn't test how the edges of InN are found here."], "why_null": "Values of bare_ionisation_energy_eV and bare_electron_affinity_eV that aren't known to be sound are left out."}, "run_times": ["structure search with the learned potential PET-MAD and D3 (124 atoms): 256 s on 16 vCPUs (AMD EPYC).", "r²SCAN+rVV10 potentials and edges of a bulk crystal in our DFT code, 2 runs (4 to 5 atoms): 4 to 8 s each on 16 vCPUs (AMD EPYC, Intel Xeon).", "HSE06 band edges of a bulk crystal in our DFT code, 2 runs (4 to 5 atoms): 6 to 12 s each on 16 vCPUs (AMD EPYC, Intel Xeon).", "r²SCAN+rVV10 relaxation of a slab in our DFT code, 5 runs (60 to 124 atoms): 95 to 960 s each on 16 vCPUs (AMD EPYC, Intel Xeon).", "r²SCAN+rVV10 single point of a slab in our DFT code, 5 runs (60 to 124 atoms): 38 to 315 s each on 16 vCPUs (AMD EPYC, Intel Xeon).", "HSE06 band edges of InN, at listed points and over the zone, in our DFT code (4 atoms): 10 s on 16 vCPUs (AMD EPYC).", "HSE06 band edges of InN over the zone, without and with spin–orbit coupling, each started from r²SCAN, in our DFT code (4 atoms): 100 s on 16 vCPUs (Intel Xeon).", "HSE06 band edges of CaZn₂As₂, at listed points and over the zone, in our DFT code (5 atoms): 13 s on 16 vCPUs (AMD EPYC)."]}